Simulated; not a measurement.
{"material": "R-3m NaScO₂(10-14) on C2/c Y₂SiO₅(10-1)", "family": "junctions of semiconductors and insulators", "design": {"substrate": "Y2SiO5", "film": "NaScO2", "fit": 1}, "method": "One abrupt interface between two stoichiometric slabs in vacuum, at 0 K, with the film strained to the substrate. Indices are on the axes of each space group's standard setting. Each crystal was relaxed beforehand in r²SCAN+rVV10 in VASP. The learned potential PET-MAD ranked its faces and endings, and with D3 chose the arrangement, and but for magnetic metals and some other magnets set the film's thinning and inner displacements and each slab's far face, which DFT holds as they are. r²SCAN+rVV10 in our DFT code (PAW, 480 eV, dipole correction) relaxed up to 6 Å on each side of the interface, and the same atoms of each slab alone, for up to three pairs of endings. The values are those of the pair with the highest work of separation less the cost of its two cuts, which is the potential's less what the bare slabs gain in DFT. Band edges are those of the unstrained bulk crystals in HSE06, plus any spin–orbit shift from r²SCAN in VASP, lined up by the atoms' potentials in each slab's middle, and followed to the interface along any field there.", "check_against_measurements": {"summary": "The valence offsets were compared with published measurements on 103 pairs, whatever face was measured, and the conduction offsets on 40, many of them derived from measured gaps. They were 0.91 and 0.93 eV off (root mean square). Half of the valence offsets were within 0.38 eV, but 19 missed by over 1 eV, and the worst by 3.9 eV. Sorted afterwards, those with a face that is said to be made neutral by a partly filled plane, or with a warning of a field, did no better than predicting no change, and those with a gap of over 6 eV were about 1.2 eV off. The work and the dipole are unchecked. About a fifth of the library was added after this comparison: most of its magnets, ordered alloys and semimetals, every crystal of over 24 atoms, and those with Pr, Nd or a noble gas.", "properties": {"valence offset": {"bar": "missed, with a mean error in a change of 0.92 eV, against a bar of 0.35 and 1.76 for predicting no change", "least_change_taken_as_resolved": "0.95 eV"}, "conduction offset": {"bar": "missed, with a mean error in a change of 0.70 eV, against a bar of 0.35 and 1.42 for predicting no change", "least_change_taken_as_resolved": "0.95 eV"}}}, "known_limit": "Our DFT code often warns that a k-mesh, which is shifted off Γ, lacks the crystal's symmetry. For 107 bulk crystals with that warning, the HSE06 gaps were within 0.1 eV of VASP's. Its effect on the slabs is untested.", "warnings": ["Only those faces of Y₂SiO₅ that have small cells were tried, so it may have one of lower energy.", "Nothing tests how far the two crystals would react in time, or whether this interface could be grown. Other faces, endings or oxygen contents can give very different values."], "substrate": {"formula": "Y2SiO5", "space_group": "C2/c", "lattice_lengths_A": [14.412, 6.704, 10.377], "face": "(10-1)", "cells_in_the_ending": 1, "outer_planes_before_relaxing": "O₄, Y₂ at 0.4 Å, Si₂O₂ at 1.0 Å, Y₂O₂ at 1.7 Å", "on_the_relaxed_bare_face": "each element's outermost atom lies at a depth of 0.0 Å for O, 0.7 Å for Y and 0.8 Å for Si", "hse06_gap_eV": 6.56, "r2scan_rvv10_gap_without_spin_orbit_coupling_eV": 5.42, "spin_orbit_coupling_included": true, "bare_ionisation_energy_eV": 8.19, "bare_electron_affinity_eV": 1.63}, "film": {"formula": "NaScO2", "space_group": "R-3m", "lattice_lengths_A": [3.155, 3.155, 16.061], "face": "(10-14)", "cells_in_the_ending": 1, "outer_planes_before_relaxing": "NaScO₂, NaScO₂ at 2.4 Å", "on_the_relaxed_bare_face": "each element's outermost atom lies at a depth of 0.0 Å for Na, 0.0 Å for O and 0.2 Å for Sc", "note": "The lattice lengths are the unstrained crystal's, and the bare levels the strained film's.", "hse06_gap_eV": 5.79, "r2scan_rvv10_gap_without_spin_orbit_coupling_eV": 4.54, "spin_orbit_coupling_included": false, "bare_ionisation_energy_eV": 6.04, "bare_electron_affinity_eV": 0.25}, "fit": "4 cells of NaScO₂(10-14) on 1 of Y₂SiO₅(10-1), with [20-2-1] along [010], in 83.7 Å² and 256 atoms; the film is strained by +3.5% and −1.1% in the plane and −0.7% along its normal", "values": {"valence_offset_eV": 0.74, "conduction_offset_eV": -0.03, "work_of_separation_J_per_m2": 0.98, "shortest_distance_across_A": 2.18, "interface_dipole_eV": -1.4, "alignment": "between types I and II, as the two conduction edges are nearly level"}, "standard_errors": {}, "definitions": {"valence_offset_eV": "The film's valence edge less the substrate's.", "conduction_offset_eV": "The film's conduction edge less the substrate's.", "work_of_separation_J_per_m2": "The energy to part the interface into two relaxed slabs, with the film still strained.", "shortest_distance_across_A": "The shortest distance between an atom of the substrate and one of the film.", "interface_dipole_eV": "How far joining raises the film's levels against the substrate's, from where a common vacuum level puts them."}, "search": ["the learned potential PET-MAD, with D3's dispersion, relaxed 32 placings of 2 pairs of endings, and has a work of separation of 1.08 J/m² for this one", "Y₂SiO₅ ends, before relaxing and in one cell of its face, in O₄, Y₂ at 0.4 Å, Si₂O₂ at 1.0 Å, Y₂O₂ at 1.7 Å", "NaScO₂ ends, before relaxing and in one cell of its face, in NaScO₂, NaScO₂ at 2.4 Å"], "other_endings": ["in the same DFT with Y₂SiO₅ ending in O₂, Y₂O₂ at 0.4 Å, Si₂O₂ at 1.2 Å, Y₂O₂ at 1.8 Å, which ranks 0.24 J/m² behind: valence offset +0.75 eV, conduction offset −0.03 eV, dipole −0.39 eV and work of separation 0.86 J/m², with a bare ionisation energy of 7.17 eV for Y₂SiO₅ and Sc–O nearest across (its joined cell's furthest atom, of Y, moved 0.86 Å)"], "bonding": "shortest distance across 2.18 Å (Sc–O, the film's atom first); contacts within 1.17 times their covalent radii and 0.7 Å of both atoms' shortest: Sc–O 4.8 per nm² at 2.18–2.57 Å, Na–O 3.6 per nm² at 2.21–2.65 Å, O–Y 3.6 per nm² at 2.33–2.34 Å, Na–Y 1.2 per nm² at 3.97 Å", "structure": {"cell_A": [[6.704, 0.0, 0.0], [0.0, 12.488, 0.0], [0.0, 0.0, 50.4]], "symbols": "O O O O Y Y O O Si Si Y Y O O O O O O O O Y Y Si Si O O Y Y O O O O O O O O Y Y O O Si Si Y Y O O O O O O O O Y Y Si Si O O Y Y O O O O O O O O Y Y O O Si Si Y Y O O O O O O O O Y Y Si Si O O Y Y O O O O O O O O Y Y O O Si Si Y Y O O O O O O O O Y Y Si Si O O Y Y O O O O O Na Sc O O Na Sc O O Na Sc O O Na Sc O O Na Sc O O Na Sc O O Na Sc O O Na Sc O O Na Sc O O Na Sc O O Na Sc O O Na Sc O O Na Sc O O Na Sc O O Na Sc O O Na Sc O O Na Sc O O Na Sc O O Na Sc O O Na Sc O O Na Sc O O Na Sc O O Na Sc O O Na Sc O O Na Sc O O Na Sc O O Na Sc O O Na Sc O O Na Sc O O Na Sc O O Na Sc O O Na Sc O", "substrate_atoms": 128, "positions_from_the_learned_potential_A": [[1.58, 6.9, 6.8], [1.78, 0.65, 6.79], [0.39, 9.42, 6.63], [2.98, 3.18, 6.66], [1.71, 4.81, 7.36], [1.65, 11.05, 7.35], [3.74, 10.59, 7.59], [6.33, 4.35, 7.59], [0.77, 8.1, 7.5], [2.59, 1.86, 7.51], [5.97, 2.32, 8.3], [4.08, 8.55, 8.3], [1.82, 8.75, 8.62], [1.52, 2.51, 8.62], [3.91, 1.32, 8.35], [6.14, 7.56, 8.32], [6.33, 0.09, 8.99], [3.73, 6.33, 8.99], [1.38, 5.3, 9.57], [1.97, 11.54, 9.57], [4.23, 11.78, 9.4], [5.83, 5.54, 9.39], [2.75, 5.92, 10.23], [0.6, 12.17, 10.23], [5.97, 3.35, 10.18], [4.09, 9.59, 10.19], [1.71, 9.34, 10.76], [1.65, 3.1, 10.76], [3.37, 4.61, 10.96], [6.68, 10.86, 10.96], [2.44, 7.16, 11.2], [0.92, 0.92, 11.2], [4.31, 12.09, 11.72], [5.74, 5.85, 11.71], [3.34, 2.12, 12.0], [0.01, 8.36, 12.0], [4.99, 9.9, 12.19], [5.06, 3.65, 12.19], [0.65, 3.32, 12.67], [2.7, 9.57, 12.67], [3.96, 0.81, 12.74], [6.09, 7.05, 12.74], [2.5, 7.41, 13.42], [0.85, 1.17, 13.42], [5.29, 1.43, 13.49], [4.77, 7.67, 13.49], [0.44, 6.56, 13.89], [2.91, 0.32, 13.89], [2.91, 5.28, 14.09], [0.44, 11.52, 14.09], [4.77, 10.41, 14.49], [5.29, 4.16, 14.49], [0.85, 4.43, 14.57], [2.5, 10.67, 14.57], [6.09, 11.03, 15.24], [3.96, 4.79, 15.24], [2.7, 8.52, 15.31], [0.65, 2.27, 15.31], [5.06, 1.94, 15.79], [4.99, 8.19, 15.79], [0.01, 9.72, 15.98], [3.34, 3.47, 15.98], [5.72, 12.25, 16.23], [4.33, 6.0, 16.23], [0.98, 4.72, 16.82], [2.37, 10.96, 16.82], [6.7, 7.25, 17.07], [3.36, 1.0, 17.07], [1.64, 2.53, 17.26], [1.71, 8.78, 17.26], [4.0, 8.45, 17.74], [6.06, 2.2, 17.74], [0.61, 5.93, 17.81], [2.74, 12.18, 17.81], [5.86, 0.05, 18.48], [4.2, 6.29, 18.48], [1.94, 6.56, 18.55], [1.41, 0.31, 18.55], [3.79, 11.69, 18.96], [6.27, 5.44, 18.96], [6.27, 10.4, 19.16], [3.79, 4.16, 19.16], [1.41, 3.05, 19.56], [1.94, 9.29, 19.56], [4.2, 9.55, 19.63], [5.86, 3.31, 19.63], [2.74, 3.67, 20.3], [0.61, 9.91, 20.3], [6.06, 1.16, 20.37], [4.0, 7.4, 20.37], [1.71, 7.07, 20.85], [1.64, 0.82, 20.85], [3.38, 2.35, 21.03], [6.66, 8.58, 20.99], [2.38, 4.88, 21.3], [0.96, 11.1, 21.35], [4.19, 9.78, 21.9], [5.81, 3.57, 21.87], [3.29, 12.34, 22.15], [0.1, 6.09, 22.23], [5.0, 7.62, 22.27], [5.09, 1.37, 22.28], [0.74, 1.09, 22.89], [2.64, 7.37, 22.82], [3.93, 11.03, 22.86], [6.07, 4.78, 22.88], [2.35, 5.22, 23.57], [0.86, 11.51, 23.65], [5.33, 11.65, 23.45], [4.67, 5.45, 23.42], [0.28, 4.38, 24.18], [3.01, 10.68, 24.2], [2.83, 3.19, 24.27], [0.49, 9.25, 24.05], [4.73, 8.23, 24.45], [5.27, 1.96, 24.41], [0.86, 2.18, 24.95], [2.46, 8.36, 24.68], [6.08, 8.81, 25.16], [4.02, 2.61, 25.22], [2.89, 6.38, 25.47], [0.23, 0.18, 25.59], [4.86, 12.14, 25.66], [4.97, 5.93, 25.64], [6.66, 7.47, 25.89], [3.3, 1.29, 25.89], [5.75, 10.1, 26.04], [4.63, 3.82, 26.1], [0.73, 0.91, 43.73], [5.51, 11.83, 43.77], [2.05, 11.84, 43.55], [3.54, 10.28, 43.54], [2.27, 11.84, 41.52], [0.34, 0.91, 41.42], [3.75, 0.91, 41.45], [5.16, 11.84, 41.32], [3.86, 0.9, 39.31], [1.95, 11.84, 39.2], [5.31, 11.84, 39.2], [0.05, 10.3, 39.09], [5.45, 11.83, 37.07], [3.54, 0.92, 36.96], [0.19, 0.92, 36.96], [1.64, 11.86, 36.85], [0.34, 0.9, 34.82], [5.14, 11.84, 34.71], [1.78, 11.84, 34.71], [3.23, 10.3, 34.6], [1.93, 11.83, 32.58], [0.02, 0.91, 32.48], [3.38, 0.91, 32.48], [4.84, 11.85, 32.35], [3.5, 0.9, 30.37], [1.61, 11.82, 30.31], [4.97, 11.85, 30.25], [6.39, 10.3, 30.14], [5.08, 11.92, 27.96], [3.17, 10.27, 28.09], [6.67, 0.86, 28.01], [1.3, 11.82, 28.12], [0.73, 4.03, 43.73], [5.51, 2.47, 43.77], [2.05, 2.47, 43.55], [3.54, 0.91, 43.54], [2.27, 2.47, 41.52], [0.34, 4.03, 41.42], [3.75, 4.03, 41.45], [5.16, 2.47, 41.32], [3.86, 4.03, 39.31], [1.95, 2.48, 39.2], [5.31, 2.48, 39.2], [0.05, 0.93, 39.09], [5.45, 2.46, 37.07], [3.54, 4.04, 36.96], [0.19, 4.04, 36.96], [1.64, 2.49, 36.85], [0.34, 4.03, 34.82], [5.14, 2.48, 34.71], [1.78, 2.48, 34.71], [3.23, 0.93, 34.6], [1.93, 2.46, 32.58], [6.7, 4.04, 32.47], [3.37, 4.03, 32.46], [4.81, 2.48, 32.39], [3.49, 4.04, 30.33], [1.59, 2.5, 30.3], [4.94, 2.45, 30.22], [6.46, 0.9, 30.13], [5.13, 2.33, 28.25], [3.14, 0.93, 28.05], [6.36, 4.01, 27.97], [0.96, 2.55, 27.26], [0.73, 7.15, 43.73], [5.51, 5.59, 43.77], [2.05, 5.6, 43.55], [3.54, 4.03, 43.54], [2.27, 5.59, 41.52], [0.34, 7.16, 41.42], [3.75, 7.16, 41.45], [5.16, 5.59, 41.32], [3.86, 7.15, 39.31], [1.95, 5.6, 39.2], [5.31, 5.6, 39.2], [0.05, 4.05, 39.09], [5.45, 5.59, 37.07], [3.54, 7.16, 36.96], [0.19, 7.16, 36.96], [1.64, 5.61, 36.85], [0.34, 7.15, 34.82], [5.14, 5.6, 34.71], [1.78, 5.6, 34.71], [3.23, 4.05, 34.6], [1.93, 5.59, 32.58], [0.02, 7.15, 32.47], [3.38, 7.16, 32.47], [4.82, 5.59, 32.33], [3.51, 7.15, 30.36], [1.57, 5.56, 30.25], [4.92, 5.62, 30.22], [6.35, 4.03, 30.06], [5.06, 5.73, 27.96], [2.94, 4.12, 27.72], [0.02, 7.2, 28.07], [1.11, 5.5, 28.01], [0.73, 10.27, 43.73], [5.51, 8.71, 43.77], [2.05, 8.72, 43.55], [3.54, 7.15, 43.54], [2.27, 8.72, 41.52], [0.34, 10.28, 41.42], [3.75, 10.28, 41.45], [5.16, 8.72, 41.32], [3.86, 10.27, 39.31], [1.95, 8.72, 39.2], [5.31, 8.72, 39.2], [0.05, 7.17, 39.09], [5.45, 8.71, 37.07], [3.54, 10.28, 36.96], [0.19, 10.28, 36.96], [1.64, 8.74, 36.85], [0.34, 10.27, 34.82], [5.14, 8.72, 34.71], [1.78, 8.72, 34.71], [3.23, 7.17, 34.6], [1.93, 8.71, 32.58], [0.02, 10.27, 32.48], [3.39, 10.27, 32.48], [4.81, 8.71, 32.4], [3.55, 10.3, 30.38], [1.64, 8.73, 30.28], [4.98, 8.71, 30.22], [6.42, 7.13, 30.17], [5.15, 8.68, 28.24], [3.09, 7.13, 27.99], [6.65, 10.26, 28.02], [1.36, 8.77, 27.96]], "relaxed_positions_A": [[1.58, 6.9, 6.8], [1.78, 0.65, 6.79], [0.39, 9.42, 6.63], [2.98, 3.18, 6.66], [1.71, 4.81, 7.36], [1.65, 11.05, 7.35], [3.74, 10.59, 7.59], [6.33, 4.35, 7.59], [0.77, 8.1, 7.5], [2.59, 1.86, 7.51], [5.97, 2.32, 8.3], [4.08, 8.55, 8.3], [1.82, 8.75, 8.62], [1.52, 2.51, 8.62], [3.91, 1.32, 8.35], [6.14, 7.56, 8.32], [6.33, 0.09, 8.99], [3.73, 6.33, 8.99], [1.38, 5.3, 9.57], [1.97, 11.54, 9.57], [4.23, 11.78, 9.4], [5.83, 5.54, 9.39], [2.75, 5.92, 10.23], [0.6, 12.17, 10.23], [5.97, 3.35, 10.18], [4.09, 9.59, 10.19], [1.71, 9.34, 10.76], [1.65, 3.1, 10.76], [3.37, 4.61, 10.96], [6.68, 10.86, 10.96], [2.44, 7.16, 11.2], [0.92, 0.92, 11.2], [4.31, 12.09, 11.72], [5.74, 5.85, 11.71], [3.34, 2.12, 12.0], [0.01, 8.36, 12.0], [4.99, 9.9, 12.19], [5.06, 3.65, 12.19], [0.65, 3.32, 12.67], [2.7, 9.57, 12.67], [3.96, 0.81, 12.74], [6.09, 7.05, 12.74], [2.5, 7.41, 13.42], [0.85, 1.17, 13.42], [5.29, 1.43, 13.49], [4.77, 7.67, 13.49], [0.44, 6.56, 13.89], [2.91, 0.32, 13.89], [2.91, 5.28, 14.09], [0.44, 11.52, 14.09], [4.77, 10.41, 14.49], [5.29, 4.16, 14.49], [0.85, 4.43, 14.57], [2.5, 10.67, 14.57], [6.09, 11.03, 15.24], [3.96, 4.79, 15.24], [2.7, 8.52, 15.31], [0.65, 2.27, 15.31], [5.06, 1.94, 15.79], [4.99, 8.19, 15.79], [0.01, 9.72, 15.98], [3.34, 3.47, 15.98], [5.72, 12.25, 16.23], [4.33, 6.0, 16.23], [0.98, 4.72, 16.82], [2.37, 10.96, 16.82], [6.7, 7.25, 17.07], [3.36, 1.0, 17.07], [1.64, 2.53, 17.26], [1.71, 8.78, 17.26], [4.0, 8.45, 17.74], [6.06, 2.2, 17.74], [0.61, 5.93, 17.81], [2.74, 12.18, 17.81], [5.86, 0.05, 18.48], [4.2, 6.29, 18.48], [1.94, 6.56, 18.55], [1.41, 0.31, 18.55], [3.79, 11.69, 18.96], [6.27, 5.44, 18.96], [6.27, 10.4, 19.16], [3.79, 4.16, 19.16], [1.41, 3.05, 19.56], [1.94, 9.29, 19.56], [4.2, 9.55, 19.63], [5.86, 3.31, 19.63], [2.74, 3.67, 20.3], [0.61, 9.91, 20.3], [6.06, 1.16, 20.37], [4.0, 7.4, 20.37], [1.71, 7.07, 20.85], [1.64, 0.82, 20.85], [3.38, 2.35, 21.03], [6.66, 8.58, 20.99], [2.37, 4.89, 21.3], [0.96, 11.1, 21.34], [4.18, 9.78, 21.89], [5.82, 3.57, 21.87], [3.29, 12.35, 22.15], [0.1, 6.1, 22.22], [5.0, 7.63, 22.27], [5.1, 1.38, 22.29], [0.73, 1.1, 22.88], [2.64, 7.37, 22.81], [3.93, 11.04, 22.86], [6.07, 4.79, 22.88], [2.35, 5.23, 23.57], [0.87, 11.52, 23.65], [5.34, 11.66, 23.44], [4.67, 5.46, 23.41], [0.28, 4.38, 24.18], [3.02, 10.68, 24.2], [2.84, 3.19, 24.24], [0.49, 9.25, 24.04], [4.72, 8.24, 24.45], [5.27, 1.94, 24.43], [0.88, 2.18, 24.95], [2.46, 8.37, 24.67], [6.08, 8.82, 25.15], [4.02, 2.61, 25.22], [2.89, 6.39, 25.46], [0.24, 0.17, 25.57], [4.87, 12.15, 25.64], [4.97, 5.94, 25.64], [6.65, 7.48, 25.89], [3.29, 1.31, 25.88], [5.77, 10.12, 26.03], [4.63, 3.83, 26.09], [0.73, 0.92, 43.75], [5.51, 11.84, 43.79], [2.05, 11.85, 43.57], [3.54, 10.28, 43.56], [2.27, 11.85, 41.55], [0.34, 0.92, 41.44], [3.75, 0.92, 41.48], [5.17, 11.85, 41.34], [3.86, 0.91, 39.33], [1.96, 11.85, 39.22], [5.31, 11.85, 39.22], [0.05, 10.31, 39.11], [5.45, 11.84, 37.09], [3.55, 0.93, 36.98], [0.2, 0.93, 36.98], [1.64, 11.87, 36.87], [0.34, 0.91, 34.85], [5.14, 11.85, 34.74], [1.79, 11.85, 34.74], [3.23, 10.31, 34.63], [1.93, 11.84, 32.6], [0.02, 0.92, 32.5], [3.38, 0.92, 32.5], [4.83, 11.86, 32.36], [3.49, 0.91, 30.38], [1.6, 11.83, 30.33], [4.95, 11.85, 30.26], [6.37, 10.31, 30.14], [5.08, 11.93, 27.96], [3.16, 10.27, 28.08], [6.65, 0.87, 28.03], [1.27, 11.83, 28.13], [0.73, 4.04, 43.75], [5.51, 2.48, 43.79], [2.05, 2.48, 43.57], [3.54, 0.92, 43.56], [2.27, 2.48, 41.55], [0.34, 4.04, 41.44], [3.75, 4.04, 41.48], [5.17, 2.48, 41.34], [3.86, 4.04, 39.33], [1.96, 2.49, 39.22], [5.31, 2.49, 39.22], [0.05, 0.94, 39.11], [5.45, 2.47, 37.09], [3.55, 4.05, 36.98], [0.2, 4.05, 36.98], [1.64, 2.5, 36.87], [0.34, 4.04, 34.85], [5.14, 2.49, 34.74], [1.79, 2.49, 34.74], [3.23, 0.94, 34.63], [1.93, 2.47, 32.6], [6.7, 4.05, 32.49], [3.38, 4.04, 32.49], [4.81, 2.48, 32.39], [3.48, 4.05, 30.34], [1.59, 2.51, 30.31], [4.93, 2.47, 30.23], [6.44, 0.91, 30.13], [5.1, 2.35, 28.25], [3.12, 0.94, 28.05], [6.36, 4.02, 27.97], [0.95, 2.55, 27.26], [0.73, 7.16, 43.75], [5.51, 5.6, 43.79], [2.05, 5.6, 43.57], [3.54, 4.04, 43.56], [2.27, 5.6, 41.55], [0.34, 7.17, 41.44], [3.75, 7.17, 41.48], [5.17, 5.6, 41.34], [3.86, 7.16, 39.33], [1.96, 5.61, 39.22], [5.31, 5.61, 39.22], [0.05, 4.06, 39.11], [5.45, 5.6, 37.09], [3.55, 7.17, 36.98], [0.2, 7.17, 36.98], [1.64, 5.62, 36.87], [0.34, 7.16, 34.85], [5.14, 5.61, 34.74], [1.79, 5.61, 34.74], [3.23, 4.06, 34.63], [1.93, 5.6, 32.6], [0.02, 7.16, 32.49], [3.37, 7.17, 32.49], [4.82, 5.6, 32.34], [3.5, 7.15, 30.37], [1.57, 5.57, 30.26], [4.91, 5.63, 30.23], [6.35, 4.04, 30.06], [5.06, 5.74, 27.95], [2.97, 4.11, 27.75], [0.01, 7.2, 28.08], [1.11, 5.51, 28.01], [0.73, 10.28, 43.75], [5.51, 8.72, 43.79], [2.05, 8.73, 43.57], [3.54, 7.16, 43.56], [2.27, 8.73, 41.55], [0.34, 10.29, 41.44], [3.75, 10.29, 41.48], [5.17, 8.73, 41.34], [3.86, 10.28, 39.33], [1.96, 8.73, 39.22], [5.31, 8.73, 39.22], [0.05, 7.18, 39.11], [5.45, 8.72, 37.09], [3.55, 10.29, 36.98], [0.2, 10.29, 36.98], [1.64, 8.75, 36.87], [0.34, 10.28, 34.85], [5.14, 8.73, 34.74], [1.79, 8.73, 34.74], [3.23, 7.18, 34.63], [1.93, 8.72, 32.6], [0.01, 10.28, 32.5], [3.39, 10.28, 32.5], [4.81, 8.72, 32.4], [3.53, 10.31, 30.38], [1.63, 8.75, 30.29], [4.97, 8.72, 30.23], [6.41, 7.14, 30.17], [5.13, 8.69, 28.23], [3.09, 7.14, 27.99], [6.63, 10.27, 28.02], [1.35, 8.78, 27.96]], "largest_force_eV_per_A": 0.011}, "run_times": ["structure search with the learned potential PET-MAD and D3 (256 atoms): 766 s on 16 vCPUs (AMD EPYC).", "r²SCAN+rVV10 potentials and edges of a bulk crystal in our DFT code, 2 runs (4 to 32 atoms): 4 to 22 s each on 16 vCPUs (AMD EPYC, Intel Xeon).", "HSE06 band edges of a bulk crystal in our DFT code (32 atoms): 7 s on 60 vCPUs (AMD EPYC).", "HSE06 band edges of a bulk crystal in our DFT code (4 atoms): 6 s on 16 vCPUs (AMD EPYC).", "r²SCAN+rVV10 relaxation of a slab in our DFT code, 5 runs (128 to 256 atoms): 155 to 1,728 s each on 16 vCPUs (Intel Xeon).", "r²SCAN+rVV10 single point of a slab in our DFT code, 5 runs (128 to 256 atoms): 101 to 680 s each on 16 vCPUs (Intel Xeon)."]}